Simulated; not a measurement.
{"formula": "V5GaSn2", "space_group": "I4/mcm", "property": "magnetic ground state among collinear orders", "method": {"name": "r²SCAN", "program": "dft", "known_error": "On insulators without a U in our tests, it told rightly whether a magnet has a net moment or is an antiferromagnet in 124 of 135, missed measured ordered moments by 0.4 μB on average, and gave an order to 9 of 22 that really have none. Its competing phases and elements may have used any of our builds. Put on one zero, their energies agreed within 0.13 meV per atom in nine of ten, but about one magnetic run in fifty ended in another state."}, "notes": ["The moments are spins alone, and a site's is that within a sphere whose radius is about 0.4 of its atom's shortest bond.", "A label such as V1 counts that element's sites, in the structure's order.", "The values with spin–orbit coupling rest on a further run, with no atom moved and the spins started along c. All the others leave it out."], "caution": "Some of these results are doubtful; see the notes after them.", "structure": {"cell": {"a": 10.322, "c": 4.953}, "sites": [["V", "4b", 0, 0.5, 0.25], ["V", "16k", 0.068, 0.2201, 0], ["Ga", "4a", 0, 0, 0.25], ["Sn", "8h", 0.1681, 0.6681, 0]], "relaxed_in": "r²SCAN", "starting_structure": "a guess, made by putting other elements into another crystal's structure, and relaxing or resizing it with learned potentials"}, "values": {"magnetic_order": "antiferromagnetic", "kind_of_order_is_decided_in_this_method": true, "net_moment_μB_per_formula_unit": 0.0, "site_moments_μB": {"V1": [1.72, -1.72], "V2": [2.02, -2.02]}, "with_spin_orbit": {"sizes_of_spin_moments_μB": {"V": {"from": 1.72, "to": 2.02}}}, "without_it_on_the_same_k_points": {"sizes_of_spin_moments_μB": {"V": {"from": 1.72, "to": 2.02}}}, "list_of_orders": [{"order": "the ground state's order (spins opposed in all of the V1–V1 pairs at 2.48 Å, all of the V2–V2 pairs at 2.85 Å, all at 3.09 Å, half of the V1–V2 pairs at 3.22 Å, none of the V2–V2 pairs at 3.33 Å and all at 3.36 Å)", "energy_meV_per_magnetic_atom": -186}, {"order": "spins opposed in all of the V1–V1 pairs at 2.48 Å, all of the V2–V2 pairs at 2.85 Å, all at 3.09 Å, half of the V1–V2 pairs at 3.22 Å, all of the V2–V2 pairs at 3.33 Å and none at 3.36 Å", "energy_meV_per_magnetic_atom": -164}, {"order": "spins opposed in all of the V1–V1 pairs at 2.48 Å, all of the V2–V2 pairs at 2.85 Å, all at 3.09 Å, half of the V1–V2 pairs at 3.22 Å, half of the V2–V2 pairs at 3.33 Å and half at 3.36 Å", "energy_meV_per_magnetic_atom": -157}, {"order": "spins opposed in none of the V1–V1 pairs at 2.48 Å, none of the V2–V2 pairs at 2.85 Å, none at 3.09 Å, all of the V1–V2 pairs at 3.22 Å, none of the V2–V2 pairs at 3.33 Å and none at 3.36 Å (0.3 μB on V)", "energy_meV_per_magnetic_atom": 0}]}, "ground_state": {"method": "r²SCAN", "program": "dft", "energy_above_hull_meV_per_atom": 40}, "notes_on_the_results": {"notes": ["By their coarse meshes of k-points, the list's energies can be several meV off.", "Spins are opposed in all of the V1–V1 pairs at 2.48 Å and in all of the V2–V2 pairs at 2.85 Å.", "This is the lowest state found from 85 collinear starts. The list's distances and energies, per V, are from rougher runs with fewer k-points, on one structure close to the final one. With the two compared states relaxed and with the full k-points, this state lies 132 meV per V below the state without moments. The list leaves out further states, from −124 up.", "In its magnetic order, a distortion shifts atoms by up to 0.02 Å, which is averaged out in the structure that is given.", "The ground state's band edges weren't searched for again with spin–orbit coupling, so its gap with that may be too wide.", "Calculated moments can open a gap as narrow as this crystal's in one that is really a metal, as r²SCAN's do in TaSe₂, though a real gap may also be wider."]}}